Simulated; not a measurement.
{"material": "P4₂/mnm MoO₂(100) on Cmcm Sr₂Ta₂O₇(010)", "family": "metals on semiconductors and insulators", "design": {"substrate": "Sr2Ta2O7", "film": "MoO2 P4_2/mnm", "fit": 1}, "method": "One abrupt interface between two stoichiometric slabs in vacuum, at 0 K, with the film strained to the substrate. Indices are on the axes of each space group's standard setting. Each crystal was relaxed beforehand in r²SCAN+rVV10 in VASP. The learned potential PET-MAD ranked its faces and endings, and with D3 chose the arrangement, and but for magnetic metals and some other magnets set the film's thinning and inner displacements and each slab's far face, which DFT holds as they are. r²SCAN+rVV10 in our DFT code (PAW, 480 eV, dipole correction) relaxed up to 6 Å on each side of the interface, and the same atoms of each slab alone, for up to three pairs of endings. The values are those of the pair with the highest work of separation less the cost of its two cuts, which is the potential's less what the bare slabs gain in DFT. Band edges are those of the unstrained bulk crystals in HSE06, plus any spin–orbit shift from r²SCAN in VASP, lined up by the atoms' potentials in each slab's middle, and followed to the interface along any field there.", "check_against_measurements": {"summary": "The barriers were compared with published measurements on 249 pairs, whatever face was measured and with a pair's two barriers related by its measured gap, and were 0.45 eV off for electrons and 0.53 for holes (root mean square), with the largest misses on wide gaps. Their differences between two substrates under one metal beat predicting none, though for electrons only narrowly without the gaps of over 5 eV, but those between two metals on one substrate didn't: they were 0.44 eV off against 0.38, though 70% of those measured at 0.2 eV or more had the right sign. The works were compared with those of 62 pairs, mostly from liquid drops on ceramics or glass and then raised by 28% (the median by which the solid metals' calculated surface energies exceed their liquids' measured surface tensions), and were 0.76 J/m² too high on average, most of all on nitrides, SiC and diamond, and their differences were worse than predicting none (1.04 against 0.54 J/m²). The dipole is unchecked. Where two metals' barriers were calculated to differ by 0.65 eV or more, the measured difference was typically a third of that, so a ranking of metals is the calculation's, and may not hold in real contacts. The 25 electron barriers that were calculated at 0.6 eV or less, with 1.5 eV or more for holes, were 0.5 eV too low on average. About a fifth of the library was added after this comparison: most of its magnets, ordered alloys and semimetals, every crystal of over 24 atoms, and those with Pr, Nd or a noble gas. Eleven electron barriers with those metals, seven of them Cr's, were then 0.77 eV off, or 0.43 without Cr on BN, which was 2.2 eV too low. Three more were stopped unfinished.", "properties": {"electron barrier": {"bar": "missed, with an error in a change of substrate of 0.63 eV, against a bar of 0.40 and 1.31 for predicting no change", "least_change_taken_as_resolved": "0.65 eV"}, "hole barrier": {"bar": "missed, with an error in a change of substrate of 0.80 eV, against a bar of 0.40 and 1.71 for predicting no change", "least_change_taken_as_resolved": "0.8 eV"}}, "failed": {"a barrier's change between two metals on one substrate": "an error of 0.44 eV, against a bar of 0.40 and 0.38 for predicting no change", "work of separation": "an error in a change of 1.04 J/m², against a bar of 0.45 and 0.54 for predicting no change"}}, "known_limit": "Against measurements of liquid metals on crystals with a gap, this method's works of separation did worse than predicting no change. They are those of ideal, clean faces, and can be many times the measured ones, above all on diamond, SiC and nitrides. Our DFT code often warns that a k-mesh, which is shifted off Γ, lacks the crystal's symmetry. For 107 bulk crystals with that warning, the HSE06 gaps were within 0.1 eV of VASP's. Its effect on the slabs is untested.", "warnings": ["MoO₂ is taken to have no magnetic order, and so has no spin here, whether or not r²SCAN would give it a moment.", "Nothing tests how far the two crystals would react in time, or whether this interface could be grown. Other faces, endings or oxygen contents can give very different values."], "substrate": {"formula": "Sr2Ta2O7", "space_group": "Cmcm", "lattice_lengths_A": [3.955, 27.185, 5.689], "face": "(010)", "cells_in_the_ending": 1, "outer_planes_before_relaxing": "SrO₂, TaO at 1.6 Å", "on_the_relaxed_bare_face": "each element's outermost atom lies at a depth of 0.0 Å for O, 0.5 Å for Sr and 1.2 Å for Ta", "hse06_gap_eV": 4.36, "r2scan_rvv10_gap_without_spin_orbit_coupling_eV": 3.43, "spin_orbit_coupling_included": true, "bare_ionisation_energy_eV": 7.55, "bare_electron_affinity_eV": 3.19}, "film": {"formula": "MoO2", "space_group": "P4_2/mnm", "lattice_lengths_A": [4.912, 4.912, 2.706], "face": "(100)", "cells_in_the_ending": 1, "outer_planes_before_relaxing": "O, Mo at 1.1 Å, O at 2.1 Å, O at 2.5 Å", "on_the_relaxed_bare_face": "each element's outermost atom lies at a depth of 0.0 Å for O and 1.4 Å for Mo", "note": "The lattice lengths are the unstrained crystal's, and the bare levels the strained film's.", "bare_work_function_eV": 6.36}, "fit": "5 cells of MoO₂(100) on 3 of Sr₂Ta₂O₇(010), with [01-1] along [001], in 67.5 Å² and 207 atoms; the film is strained by +4.9% and −3.1% in the plane and −2.0% along its normal", "values": {"electron_barrier_eV": 3.46, "hole_barrier_eV": 0.89, "work_of_separation_J_per_m2": 0.3, "shortest_distance_across_A": 2.72, "interface_dipole_eV": -0.29}, "standard_errors": {}, "definitions": {"electron_barrier_eV": "The substrate's conduction edge less the Fermi level.", "hole_barrier_eV": "The Fermi level less the substrate's valence edge.", "work_of_separation_J_per_m2": "The energy to part the interface into two relaxed slabs, with the film still strained.", "shortest_distance_across_A": "The shortest distance between an atom of the substrate and one of the film.", "interface_dipole_eV": "How far joining raises the film's levels against the substrate's, from where a common vacuum level puts them."}, "search": ["the learned potential PET-MAD, with D3's dispersion, relaxed 32 placings, and has a work of separation of 0.42 J/m² for this one", "Sr₂Ta₂O₇ ends, before relaxing and in one cell of its face, in SrO₂, TaO at 1.6 Å", "MoO₂ ends, before relaxing and in one cell of its face, in O, Mo at 1.1 Å, O at 2.1 Å, O at 2.5 Å"], "other_endings": [], "bonding": "shortest distance across 2.72 Å (O–Sr, the film's atom first); contacts within 1.17 times their covalent radii and 0.7 Å of both atoms' shortest: O–Sr 4.4 per nm² at 2.72–2.80 Å", "structure": {"cell_A": [[0.0, 5.689, 0.0], [-11.865, 0.0, 0.0], [0.0, 0.0, 53.76]], "symbols": "Sr O O Ta O O O Ta Sr O O O O Sr Ta O O O Ta O O Sr Sr O O Ta O O O Ta Sr O O O O Sr Ta O O O Ta O O Sr Sr O O Ta O O O Ta Sr O O O O Sr Ta O O O Ta O O Sr Sr O O Ta O O O Ta Sr O O O O Sr Ta O O O Ta O O Sr Sr O O Ta O O O Ta Sr O O O O Sr Ta O O O Ta O O Sr Sr O O Ta O O O Ta Sr O O O O Sr Ta O O O Ta O O Sr O Mo O O Mo O O Mo O O Mo O O Mo O O Mo O O Mo O O Mo O O Mo O O Mo O O Mo O O Mo O O Mo O O Mo O O Mo O O Mo O O Mo O O Mo O O Mo O O Mo O O Mo O O Mo O O Mo O O Mo O O Mo O", "substrate_atoms": 132, "positions_from_the_learned_potential_A": [[-7.91, 4.26, 7.59], [-5.93, 2.86, 7.09], [-5.93, 5.66, 7.1], [-5.93, 1.42, 8.21], [-7.91, 1.42, 8.57], [-5.94, 2.82, 9.93], [-5.93, 0.03, 9.94], [-5.93, 4.27, 11.16], [-7.9, 1.42, 11.17], [-7.91, 4.27, 11.37], [-5.93, 2.84, 12.65], [-5.93, 0.0, 12.65], [-3.95, 1.42, 13.93], [-3.95, 4.27, 14.11], [-5.93, 1.42, 14.15], [-5.93, 2.89, 15.36], [-5.93, 5.64, 15.36], [-3.95, 4.27, 16.72], [-5.93, 4.27, 17.0], [-5.93, 2.91, 18.27], [-5.93, 5.63, 18.27], [-3.95, 1.42, 18.44], [-5.93, 4.27, 20.46], [-7.91, 2.78, 20.62], [-7.91, 0.06, 20.62], [-7.91, 1.42, 21.89], [-5.93, 1.42, 22.18], [-3.95, 2.8, 23.54], [-3.95, 0.05, 23.54], [-7.91, 4.27, 24.75], [-5.93, 1.42, 24.79], [-5.93, 4.27, 24.96], [-7.91, 2.84, 26.24], [-7.91, 0.0, 26.24], [-5.93, 1.38, 27.52], [-5.93, 4.28, 27.75], [-7.91, 1.42, 27.77], [-7.88, 2.93, 28.92], [-7.9, 5.66, 28.96], [-5.93, 4.45, 30.38], [-7.92, 4.23, 30.68], [-4.11, 2.84, 31.84], [-3.78, 0.01, 31.81], [-5.93, 1.19, 31.81], [-3.95, 4.26, 7.59], [-1.98, 2.86, 7.09], [-1.98, 5.66, 7.1], [-1.98, 1.42, 8.21], [-3.95, 1.42, 8.57], [-1.98, 2.82, 9.93], [-1.98, 0.03, 9.94], [-1.97, 4.27, 11.16], [-3.95, 1.42, 11.17], [-3.95, 4.27, 11.37], [-1.98, 2.84, 12.65], [-1.98, 0.0, 12.65], [-0.0, 1.42, 13.93], [-0.0, 4.27, 14.11], [-1.98, 1.42, 14.15], [-1.98, 2.89, 15.36], [-1.98, 5.64, 15.36], [-0.0, 4.27, 16.72], [-1.98, 4.27, 17.0], [-1.98, 2.91, 18.27], [-1.98, 5.63, 18.27], [-0.0, 1.42, 18.44], [-1.98, 4.27, 20.46], [-3.95, 2.78, 20.62], [-3.95, 0.06, 20.62], [-3.95, 1.42, 21.89], [-1.98, 1.42, 22.18], [-0.0, 2.8, 23.54], [-0.0, 0.05, 23.54], [-3.95, 4.27, 24.75], [-1.98, 1.42, 24.79], [-1.98, 4.27, 24.96], [-3.95, 2.84, 26.24], [-3.95, 0.0, 26.24], [-1.98, 1.48, 27.52], [-1.97, 4.25, 27.75], [-3.95, 1.42, 27.77], [-4.04, 2.89, 28.95], [-3.88, 5.63, 28.94], [-1.98, 4.01, 30.38], [-3.95, 4.25, 30.69], [-11.72, 2.87, 31.81], [-0.12, 0.0, 31.85], [-1.96, 1.67, 31.96], [-11.86, 4.26, 7.59], [-9.89, 2.86, 7.09], [-9.89, 5.66, 7.1], [-9.89, 1.42, 8.21], [-11.86, 1.42, 8.57], [-9.89, 2.82, 9.93], [-9.89, 0.03, 9.94], [-9.88, 4.27, 11.16], [-11.86, 1.42, 11.17], [-11.86, 4.27, 11.37], [-9.89, 2.84, 12.65], [-9.89, 0.0, 12.65], [-7.91, 1.42, 13.93], [-7.91, 4.27, 14.11], [-9.89, 1.42, 14.15], [-9.89, 2.89, 15.36], [-9.89, 5.64, 15.36], [-7.91, 4.27, 16.72], [-9.89, 4.27, 17.0], [-9.89, 2.91, 18.27], [-9.89, 5.63, 18.27], [-7.91, 1.42, 18.44], [-9.89, 4.27, 20.46], [0.0, 2.78, 20.62], [0.0, 0.06, 20.62], [0.0, 1.42, 21.89], [-9.89, 1.42, 22.18], [-7.91, 2.8, 23.54], [-7.91, 0.05, 23.54], [0.0, 4.27, 24.75], [-9.89, 1.42, 24.79], [-9.89, 4.27, 24.96], [0.0, 2.84, 26.24], [0.0, 0.0, 26.24], [-9.89, 1.4, 27.53], [-9.88, 4.29, 27.74], [-11.86, 1.43, 27.78], [-11.81, 2.91, 28.92], [-0.08, 5.64, 28.95], [-9.89, 4.37, 30.33], [-11.86, 4.28, 30.68], [-7.88, 2.75, 31.76], [-7.95, 5.58, 31.91], [-9.89, 1.31, 32.11], [-6.2, 0.01, 46.67], [-5.06, 5.02, 45.3], [-4.4, 3.39, 44.42], [-4.37, 0.63, 44.16], [-5.09, 2.14, 42.94], [-3.41, 2.56, 41.92], [-5.77, 0.85, 41.7], [-5.08, 4.99, 40.58], [-4.39, 3.46, 39.47], [-4.36, 0.63, 39.25], [-5.11, 2.19, 38.25], [-3.41, 2.5, 37.05], [-5.75, 0.93, 36.79], [-5.11, 5.0, 35.88], [-3.98, 4.24, 34.54], [-8.57, 1.14, 46.67], [-7.43, 0.47, 45.3], [-6.77, 4.53, 44.42], [-6.75, 1.77, 44.16], [-7.46, 3.28, 42.94], [-5.78, 3.7, 41.92], [-8.14, 1.99, 41.7], [-7.45, 0.44, 40.58], [-6.75, 4.6, 39.48], [-6.75, 1.74, 39.28], [-7.45, 3.3, 38.22], [-5.8, 3.68, 37.0], [-8.17, 1.98, 36.79], [-7.42, 0.42, 35.86], [-6.22, 5.65, 34.42], [-10.94, 2.28, 46.67], [-9.8, 1.61, 45.3], [-9.14, 5.67, 44.42], [-9.12, 2.9, 44.16], [-9.84, 4.41, 42.94], [-8.16, 4.84, 41.92], [-10.52, 3.12, 41.7], [-9.82, 1.58, 40.58], [-9.11, 0.03, 39.47], [-9.12, 2.86, 39.27], [-9.72, 4.41, 38.24], [-8.12, 4.8, 36.98], [-10.47, 3.22, 36.72], [-9.91, 1.53, 35.94], [-8.78, 0.84, 34.55], [-1.45, 3.42, 46.67], [-0.31, 2.74, 45.3], [-11.52, 1.11, 44.42], [-11.49, 4.04, 44.16], [-0.35, 5.55, 42.94], [-10.53, 0.29, 41.92], [-1.03, 4.26, 41.7], [-0.33, 2.72, 40.58], [-11.52, 1.17, 39.48], [-11.47, 4.05, 39.22], [-0.41, 5.6, 38.24], [-10.56, 0.23, 37.07], [-1.01, 4.33, 36.71], [-0.34, 2.69, 35.85], [-11.06, 1.97, 34.47], [-3.82, 4.56, 46.67], [-2.69, 3.88, 45.3], [-2.03, 2.25, 44.42], [-2.0, 5.18, 44.16], [-2.72, 1.0, 42.94], [-1.04, 1.43, 41.92], [-3.4, 5.4, 41.7], [-2.7, 3.86, 40.58], [-1.99, 2.31, 39.49], [-2.02, 5.12, 39.28], [-2.63, 0.99, 38.24], [-1.03, 1.42, 37.01], [-3.39, 5.4, 36.77], [-2.73, 3.76, 35.89], [-1.66, 2.98, 34.46]], "relaxed_positions_A": [[-7.91, 4.26, 7.59], [-5.93, 2.86, 7.09], [-5.93, 5.66, 7.1], [-5.93, 1.42, 8.21], [-7.91, 1.42, 8.57], [-5.94, 2.82, 9.93], [-5.93, 0.03, 9.94], [-5.93, 4.27, 11.16], [-7.9, 1.42, 11.17], [-7.91, 4.27, 11.37], [-5.93, 2.84, 12.65], [-5.93, 0.0, 12.65], [-3.95, 1.42, 13.93], [-3.95, 4.27, 14.11], [-5.93, 1.42, 14.15], [-5.93, 2.89, 15.36], [-5.93, 5.64, 15.36], [-3.95, 4.27, 16.72], [-5.93, 4.27, 17.0], [-5.93, 2.91, 18.27], [-5.93, 5.63, 18.27], [-3.95, 1.42, 18.44], [-5.93, 4.27, 20.46], [-7.91, 2.78, 20.62], [-7.91, 0.06, 20.62], [-7.91, 1.42, 21.89], [-5.93, 1.42, 22.18], [-3.95, 2.8, 23.54], [-3.95, 0.05, 23.54], [-7.91, 4.27, 24.75], [-5.93, 1.42, 24.79], [-5.93, 4.27, 24.96], [-7.91, 2.84, 26.24], [-7.91, 0.0, 26.24], [-5.93, 1.43, 27.54], [-5.93, 4.26, 27.71], [-7.91, 1.42, 27.73], [-7.93, 2.89, 28.96], [-7.85, 5.66, 28.95], [-5.93, 4.26, 30.28], [-7.91, 4.25, 30.66], [-4.07, 2.85, 31.83], [-3.91, 0.04, 31.77], [-5.93, 1.4, 31.09], [-3.95, 4.26, 7.59], [-1.98, 2.86, 7.09], [-1.98, 5.66, 7.1], [-1.98, 1.42, 8.21], [-3.95, 1.42, 8.57], [-1.98, 2.82, 9.93], [-1.98, 0.03, 9.94], [-1.97, 4.27, 11.16], [-3.95, 1.42, 11.17], [-3.95, 4.27, 11.37], [-1.98, 2.84, 12.65], [-1.98, 0.0, 12.65], [0.0, 1.42, 13.93], [0.0, 4.27, 14.11], [-1.98, 1.42, 14.15], [-1.98, 2.89, 15.36], [-1.98, 5.64, 15.36], [0.0, 4.27, 16.72], [-1.98, 4.27, 17.0], [-1.98, 2.91, 18.27], [-1.98, 5.63, 18.27], [0.0, 1.42, 18.44], [-1.98, 4.27, 20.46], [-3.95, 2.78, 20.62], [-3.95, 0.06, 20.62], [-3.95, 1.42, 21.89], [-1.98, 1.42, 22.18], [0.0, 2.8, 23.54], [0.0, 0.05, 23.54], [-3.95, 4.27, 24.75], [-1.98, 1.42, 24.79], [-1.98, 4.27, 24.96], [-3.95, 2.84, 26.24], [-3.95, 0.0, 26.24], [-1.98, 1.46, 27.53], [-1.97, 4.26, 27.72], [-3.95, 1.42, 27.73], [-4.0, 2.85, 28.97], [-3.94, 5.64, 28.95], [-1.98, 4.08, 30.35], [-3.95, 4.26, 30.67], [-11.73, 2.81, 31.73], [-0.13, -0.06, 31.91], [-1.97, 1.59, 31.7], [-11.86, 4.26, 7.59], [-9.89, 2.86, 7.09], [-9.89, 5.66, 7.1], [-9.89, 1.42, 8.21], [-11.86, 1.42, 8.57], [-9.89, 2.82, 9.93], [-9.89, 0.03, 9.94], [-9.88, 4.27, 11.16], [-11.86, 1.42, 11.17], [-11.86, 4.27, 11.37], [-9.89, 2.84, 12.65], [-9.89, 0.0, 12.65], [-7.91, 1.42, 13.93], [-7.91, 4.27, 14.11], [-9.89, 1.42, 14.15], [-9.89, 2.89, 15.36], [-9.89, 5.64, 15.36], [-7.91, 4.27, 16.72], [-9.89, 4.27, 17.0], [-9.89, 2.91, 18.27], [-9.89, 5.63, 18.27], [-7.91, 1.42, 18.44], [-9.89, 4.27, 20.46], [0.0, 2.78, 20.62], [0.0, 0.06, 20.62], [0.0, 1.42, 21.89], [-9.89, 1.42, 22.18], [-7.91, 2.8, 23.54], [-7.91, 0.05, 23.54], [0.0, 4.27, 24.75], [-9.89, 1.42, 24.79], [-9.89, 4.27, 24.96], [0.0, 2.84, 26.24], [0.0, 0.0, 26.24], [-9.89, 1.38, 27.54], [-9.89, 4.29, 27.72], [-11.86, 1.44, 27.75], [-11.8, 2.93, 28.92], [-0.08, 5.68, 28.98], [-9.88, 4.48, 30.35], [-11.86, 4.29, 30.66], [-7.93, 2.82, 31.81], [-7.78, 5.68, 31.78], [-9.86, 1.24, 31.81], [-6.14, -0.11, 46.36], [-5.0, 4.9, 44.98], [-4.34, 3.27, 44.11], [-4.32, 0.51, 43.85], [-5.04, 2.02, 42.63], [-3.35, 2.44, 41.61], [-5.72, 0.73, 41.39], [-5.02, 4.87, 40.27], [-4.34, 3.31, 39.18], [-4.31, 0.48, 38.9], [-5.07, 2.07, 37.92], [-3.36, 2.42, 36.76], [-5.67, 0.87, 36.4], [-5.02, 4.9, 35.58], [-3.9, 4.1, 34.24], [-8.51, 1.03, 46.36], [-7.38, 0.35, 44.98], [-6.72, 4.41, 44.11], [-6.69, 1.65, 43.85], [-7.41, 3.16, 42.63], [-5.73, 3.58, 41.61], [-8.09, 1.87, 41.39], [-7.39, 0.32, 40.27], [-6.7, 4.45, 39.19], [-6.71, 1.59, 38.94], [-7.37, 3.17, 37.91], [-5.71, 3.6, 36.7], [-8.04, 1.98, 36.37], [-7.38, 0.31, 35.56], [-6.23, 5.37, 34.17], [-10.89, 2.16, 46.36], [-9.75, 1.49, 44.98], [-9.09, 5.55, 44.11], [-9.06, 2.78, 43.85], [-9.78, 4.29, 42.63], [-8.1, 4.72, 41.61], [-10.46, 3.0, 41.39], [-9.77, 1.46, 40.27], [-9.07, -0.11, 39.19], [-9.07, 2.72, 38.92], [-9.71, 4.31, 37.92], [-8.06, 4.74, 36.71], [-10.38, 3.17, 36.35], [-9.8, 1.44, 35.65], [-8.77, 0.61, 34.26], [-1.39, 3.3, 46.36], [-0.26, 2.62, 44.98], [-11.46, 0.99, 44.11], [-11.44, 3.92, 43.85], [-0.29, 5.43, 42.63], [-10.47, 0.17, 41.61], [-0.97, 4.14, 41.39], [-0.28, 2.6, 40.27], [-11.46, 1.03, 39.19], [-11.44, 3.88, 38.9], [-0.33, 5.48, 37.91], [-10.47, 0.15, 36.76], [-0.93, 4.29, 36.32], [-0.26, 2.61, 35.54], [-11.0, 1.81, 34.21], [-3.77, 4.44, 46.36], [-2.63, 3.76, 44.98], [-1.97, 2.13, 44.11], [-1.95, 5.06, 43.85], [-2.66, 0.88, 42.63], [-0.98, 1.31, 41.61], [-3.34, 5.28, 41.39], [-2.65, 3.74, 40.27], [-1.95, 2.17, 39.19], [-1.96, 4.98, 38.94], [-2.56, 0.88, 37.92], [-0.93, 1.37, 36.73], [-3.28, 5.4, 36.38], [-2.67, 3.68, 35.6], [-1.65, 2.78, 34.21]], "largest_force_eV_per_A": 0.08}, "run_times": ["structure search with the learned potential PET-MAD and D3 (207 atoms): 514 s on 16 vCPUs (AMD EPYC).", "r²SCAN+rVV10 potentials and edges of a bulk crystal in our DFT code (22 atoms): 7 s on 16 vCPUs (AMD EPYC).", "HSE06 band edges of a bulk crystal in our DFT code (22 atoms): 16 s on 60 vCPUs (Intel Xeon).", "r²SCAN+rVV10 relaxation of a slab in our DFT code, 4 runs (75 to 207 atoms): 173 to 3,656 s each on 16 vCPUs (AMD EPYC).", "r²SCAN+rVV10 single point of a slab in our DFT code (207 atoms): 644 s on 60 vCPUs (Intel Xeon).", "r²SCAN+rVV10 single point of a slab in our DFT code, 2 runs (75 to 132 atoms): 85 to 282 s each on 16 vCPUs (AMD EPYC)."]}